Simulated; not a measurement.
{"formula": "BaPdO3", "space_group": "P6_3cm", "property": "phonon spectrum", "method": {"name": "harmonic phonons by finite displacements in r²SCAN", "program": "The DFT code for the forces and phonopy 4.13 for the interpolation, with our own scripts for the force constants and sums", "known_error": "In our tests of r²SCAN on insulators without moments, the highest optical frequency at Γ, without any longitudinal shift, was typically 1.3% from the measured one (91 crystals) and the entropy at 298 K 1.2% (62), with nine in ten within about 6 and 4%, but one soft polar mode was 30% too low."}, "notes": ["The force constants are from frozen waves at 4 distinct wavevectors, on a superlattice that is at least 10 Å across.", "The LO–TO splitting is from Born charges and ε∞ found by perturbation theory with r²SCAN.", "The optical frequencies at Γ are without the shift of the longitudinal modes.", "The sums over the modes are given whether or not the crystal survives to each temperature, and leave out anharmonicity and thermal expansion.", "An instability between the calculated wavevectors could be missed, as could a weak one to a uniform strain.", "The Debye temperature is that of a Debye spectrum with the same mean frequency, and can lie far from the usual one, which rests on the sound waves.", "The dispersion's lines are in the reciprocal axes of the conventional cell, and run from Γ up to the wave that doubles the primitive cell. A point with * is interpolated, which is least sure for the lowest branches, and can make a real mode imaginary. At ζ = 0 the longitudinal modes have their shift for that direction.", "The remaining notes are on the crystal's structure and ground state.", "In our tests on compounds of Rh, Ir, Pd, Pt or Au with oxygen or a halogen, the gap in r²SCAN was typically 30 to 50% narrower than HSE06's, which may itself be too wide."], "structure": {"cell": {"a": 9.858, "c": 5.367}, "sites": [["Ba", "6c", 0.3343, 0, 0], ["Pd", "2a", 0, 0, 0.1353], ["Pd", "4b", "1/3", "2/3", 0.3542], ["O", "6c", 0.1528, 0, 0.3833], ["O", "12d", 0.1809, 0.5138, 0.6063]], "relaxed_in": "r²SCAN", "starting_structure": "a guess, made by putting other elements into another crystal's structure, and relaxing or resizing it with learned potentials"}, "values": {"has_imaginary_modes": false, "highest_frequency_cm-1": 618, "optical_frequencies_at_gamma_cm-1": [45, 68, 71, 71, 71, 71, 72, 74, 83, 88, 88, 88, 88, 100, 110, 110, 121, 121, 124, 124, 125, 125, 128, 146, 147, 147, 159, 214, 214, 218, 218, 220, 220, 289, 289, 297, 302, 302, 305, 305, 312, 314, 381, 381, 390, 390, 393, 393, 393, 393, 396, 429, 429, 434, 434, 440, 440, 457, 459, 461, 461, 463, 463, 467, 467, 471, 483, 486, 492, 520, 520, 522, 522, 525, 525, 558, 558, 562, 564, 591, 595, 595, 596, 596, 597, 598, 602], "highest_longitudinal_frequency_at_gamma_cm-1": 617, "frequencies_at_zone_boundary_cm-1": {"M": [37, 37, 46, 48, 54, 63, 65, 69, 72, 74, 74, 78, 84, 89, 89, 95, 101, 102, 102, 104, 124, 125, 129, 130, 138, 144, 144, 152, 166, 167, 214, 215, 218, 218, 220, 221, 287, 290, 292, 303, 305, 306, 308, 312, 319, 382, 383, 384, 391, 393, 394, 395, 396, 398, 428, 428, 432, 434, 440, 443, 459, 459, 461, 461, 462, 462, 467, 468, 470, 485, 488, 490, 518, 519, 521, 525, 527, 538, 559, 561, 561, 564, 578, 583, 598, 598, 600, 614, 616, 617], "L": [61, 61, 61, 61, 63, 63, 82, 82, 87, 87, 89, 89, 105, 105, 106, 106, 111, 111, 129, 129, 129, 129, 132, 132, 135, 135, 135, 135, 142, 142, 236, 236, 240, 240, 245, 245, 245, 245, 248, 248, 249, 249, 348, 348, 348, 348, 350, 350, 364, 364, 367, 367, 376, 376, 462, 462, 462, 462, 464, 464, 468, 468, 471, 471, 474, 474, 529, 529, 530, 530, 534, 534, 535, 535, 539, 539, 544, 544, 552, 552, 556, 556, 560, 560, 569, 569, 577, 577, 580, 580], "A": [61, 61, 61, 61, 74, 74, 81, 81, 81, 81, 96, 96, 96, 96, 104, 104, 108, 108, 125, 125, 125, 125, 136, 136, 136, 136, 141, 141, 141, 141, 228, 228, 241, 241, 245, 245, 246, 246, 249, 249, 254, 254, 348, 348, 348, 348, 352, 352, 352, 352, 376, 376, 376, 376, 463, 463, 463, 463, 466, 466, 466, 466, 471, 471, 471, 471, 526, 526, 527, 527, 533, 533, 533, 533, 543, 543, 543, 543, 556, 556, 556, 556, 557, 557, 564, 564, 570, 570, 596, 596]}, "dispersion_cm-1": {"(ζ, 0, 0)": {"ζ = 0": [0, 0, 0, 45, 68, 71, 71, 71, 72, 72, 74, 83, 88, 88, 88, 88, 100, 110, 110, 121, 121, 124, 125, 125, 128, 146, 147, 147, 159, 178, 214, 214, 219, 219, 220, 220, 289, 289, 297, 302, 302, 305, 305, 312, 314, 381, 386, 390, 390, 393, 393, 393, 394, 396, 429, 429, 435, 435, 440, 440, 457, 459, 461, 462, 463, 463, 467, 467, 471, 483, 486, 492, 520, 520, 522, 522, 525, 525, 558, 562, 564, 591, 595, 595, 596, 596, 597, 598, 602, 617], "ζ = 1/4*": [20, 24, 40, 44, 62, 67, 68, 70, 73, 74, 74, 77, 77, 87, 93, 94, 101, 105, 108, 114, 122, 124, 125, 128, 133, 145, 148, 154, 156, 175, 214, 215, 218, 218, 220, 220, 289, 292, 295, 295, 300, 309, 310, 312, 315, 381, 385, 387, 389, 393, 393, 396, 396, 396, 429, 430, 433, 433, 441, 442, 457, 459, 461, 462, 463, 463, 467, 467, 471, 484, 486, 491, 520, 520, 521, 521, 528, 531, 559, 563, 564, 574, 580, 588, 597, 598, 601, 609, 611, 617], "ζ = 1/2": [37, 37, 46, 48, 54, 63, 65, 69, 72, 74, 74, 78, 84, 89, 89, 95, 101, 102, 102, 104, 124, 125, 129, 130, 138, 144, 144, 152, 166, 167, 214, 215, 218, 218, 220, 221, 287, 290, 292, 303, 305, 306, 308, 312, 319, 382, 383, 384, 391, 393, 394, 395, 396, 398, 428, 428, 432, 434, 440, 443, 459, 459, 461, 461, 462, 462, 467, 468, 470, 485, 488, 490, 518, 519, 521, 525, 527, 538, 559, 561, 561, 564, 578, 583, 598, 598, 600, 614, 616, 617]}, "(ζ, ζ, 0)": {"ζ = 0": [0, 0, 0, 45, 68, 71, 71, 71, 72, 72, 74, 83, 88, 88, 88, 88, 100, 110, 110, 121, 121, 124, 125, 125, 128, 146, 147, 147, 159, 178, 214, 214, 219, 219, 220, 220, 289, 289, 297, 302, 302, 305, 305, 312, 314, 381, 386, 390, 390, 393, 393, 393, 394, 396, 429, 429, 435, 435, 440, 440, 457, 459, 461, 462, 463, 463, 467, 467, 471, 483, 486, 492, 520, 520, 522, 522, 525, 525, 558, 562, 564, 591, 595, 595, 596, 596, 597, 598, 602, 617], "ζ = 1/3*": [39, 39, 48, 48, 52, 52, 68, 68, 72, 76, 77, 77, 89, 94, 94, 98, 98, 100, 102, 102, 102, 129, 132, 132, 139, 148, 148, 160, 160, 161, 214, 216, 216, 219, 220, 220, 287, 287, 289, 306, 309, 309, 311, 311, 314, 382, 382, 383, 393, 393, 394, 395, 395, 398, 427, 430, 430, 436, 441, 441, 459, 459, 460, 462, 462, 463, 468, 468, 470, 487, 487, 490, 518, 519, 519, 530, 530, 534, 560, 560, 560, 571, 575, 575, 598, 599, 599, 616, 616, 618], "ζ = 1/2": [37, 37, 46, 48, 54, 63, 65, 69, 72, 74, 74, 78, 84, 89, 89, 95, 101, 102, 102, 104, 124, 125, 129, 130, 138, 144, 144, 152, 166, 167, 214, 215, 218, 218, 220, 221, 287, 290, 292, 303, 305, 306, 308, 312, 319, 382, 383, 384, 391, 393, 394, 395, 396, 398, 428, 428, 432, 434, 440, 443, 459, 459, 461, 461, 462, 462, 467, 468, 470, 485, 488, 490, 518, 519, 521, 525, 527, 538, 559, 561, 561, 564, 578, 583, 598, 598, 600, 614, 616, 617]}, "(0, 0, ζ)": {"ζ = 0": [0, 0, 0, 45, 69, 71, 71, 71, 71, 72, 83, 88, 88, 88, 88, 92, 100, 110, 110, 121, 121, 124, 124, 125, 125, 128, 146, 147, 147, 159, 214, 214, 218, 218, 220, 220, 289, 289, 297, 302, 302, 305, 305, 312, 314, 381, 381, 390, 390, 393, 393, 393, 393, 396, 429, 429, 435, 435, 440, 440, 457, 461, 461, 463, 463, 467, 467, 471, 483, 486, 492, 520, 520, 522, 522, 525, 525, 558, 558, 562, 564, 585, 591, 595, 595, 596, 596, 597, 601, 610], "ζ = 1/4*": [28, 28, 63, 65, 65, 65, 65, 75, 82, 82, 85, 85, 88, 100, 105, 105, 119, 119, 121, 122, 124, 124, 124, 124, 142, 144, 153, 164, 178, 178, 181, 186, 186, 186, 186, 190, 279, 293, 296, 314, 314, 329, 329, 329, 329, 338, 341, 345, 372, 372, 385, 385, 387, 387, 442, 442, 446, 446, 451, 451, 468, 468, 470, 470, 474, 474, 491, 499, 515, 515, 523, 523, 523, 526, 526, 529, 529, 551, 551, 557, 562, 579, 579, 579, 581, 581, 586, 588, 591, 606], "ζ = 1/2": [61, 61, 61, 61, 74, 74, 81, 81, 81, 81, 96, 96, 96, 96, 104, 104, 108, 108, 125, 125, 125, 125, 136, 136, 136, 136, 141, 141, 141, 141, 228, 228, 241, 241, 245, 245, 246, 246, 249, 249, 254, 254, 348, 348, 348, 348, 352, 352, 352, 352, 376, 376, 376, 376, 463, 463, 463, 463, 466, 466, 466, 466, 471, 471, 471, 471, 526, 526, 527, 527, 533, 533, 533, 533, 543, 543, 543, 543, 556, 556, 556, 556, 557, 557, 564, 564, 570, 570, 596, 596]}}, "density_of_states": {"bin_width_cm-1": 40, "percent_of_modes": [1, 10, 11, 10, 5, 4, 2, 5, 5, 8, 2, 12, 4, 12, 9, 2]}, "mean_frequency_cm-1": 323, "mean_frequency_by_element_cm-1": {"Ba": 94, "Pd": 263, "O": 419}, "debye_temperature_of_the_mean_frequency_K": 619, "widest_gap_cm-1": 29, "branch_groups": [{"branches": 54, "range_cm-1": [0, 398], "kinetic_energy_percent": {"O": 41, "Ba": 33, "Pd": 25}}, {"branches": 36, "range_cm-1": [427, 618], "kinetic_energy_percent": {"O": 88, "Pd": 12}}], "zero_point_energy_meV_per_atom": 60.0, "vibrational_free_energy_meV_per_atom": {"50 K": 60, "100 K": 57, "200 K": 45, "298 K": 25, "600 K": -72, "1000 K": -258}, "vibrational_entropy_J_per_K_mol_atoms": {"50 K": 2.5, "100 K": 7.1, "200 K": 15.7, "298 K": 22.8, "600 K": 38.1, "1000 K": 50.4}, "isochoric_heat_capacity_J_per_K_mol_atoms": {"50 K": 4.6, "100 K": 9.1, "200 K": 16.0, "298 K": 19.7, "600 K": 23.4, "1000 K": 24.4}, "isochoric_specific_heat_at_298_K_J_per_g_K": 0.338, "mean_on_site_force_constant_N_per_m": {"Ba": 81, "Pd": 606, "O": 184}, "rms_displacement_along_one_axis_at_298_K_Å": {"Ba": 0.097, "Pd": 0.072, "O": 0.092}, "rms_displacement_along_one_axis_at_0_K_Å": {"Ba": 0.039, "Pd": 0.032, "O": 0.057}, "rms_displacement_by_axis_at_298_K_Å": {"Ba": {"c": 0.106, "perpendicular to c": 0.091}, "Pd": {"c": 0.06, "perpendicular to c": 0.077}, "O": {"c": 0.084, "perpendicular to c": 0.096}}}, "ground_state": {"method": "r²SCAN", "program": "dft", "energy_above_hull_meV_per_atom": 0, "magnetic_order": "none"}, "notes_on_the_results": {"notes": ["The zone's boundary is listed only where a wave doubles the cell. The softest mode there has 47% of its kinetic energy on Pd, 33% on Ba and 20% on O, and moves the atoms mostly along c."]}, "run_times": {"this_property": ["r²SCAN single point (30 atoms, 72 k-points): 74 s on 4 vCPUs (AMD EPYC).", "r²SCAN single point, 75 runs: from 26 s (30 atoms, 72 k-points) to 66 s (60 atoms, 36 k-points) on 16 vCPUs (AMD EPYC), summing to 58 min.", "r²SCAN DFPT permittivity and Born charges with their ground state (30 atoms, 45 k-points, further k-points of its own for the field's response): 36 s on 16 vCPUs (AMD EPYC).", "phonopy, phonon spectrum and thermal properties from given force constants (30 atoms): 5 s on 4 vCPUs (AMD EPYC).", "phonopy, phonon density of states from given force constants (30 atoms): 3 s on 4 vCPUs (AMD EPYC).", "phonopy, phonon dispersion from given force constants (30 atoms): 2 s on 4 vCPUs (AMD EPYC).", "Together these used 16 vCPU-hours."]}}